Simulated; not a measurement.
{"property": "nucleation of a metal on a surface: a small cluster, flat against heaped", "metal": "Ta", "atoms": 2, "substrate": "bare tetragonal W₂N(001), of the β-Mo₂N type", "series": ["Ta clusters on bare tetragonal W₂N(001), of the β-Mo₂N type, by the number of atoms", "Clusters of 2 atoms on bare tetragonal W₂N(001), of the β-Mo₂N type, by the metal", "Clusters of 2 Ta atoms, by the substrate"], "slab": "The slab was cut from the bulk crystal, with 4 atomic layers. The lowest 2 are held at the bulk's places. Its cell has 96 atoms. This ordered crystal is a model of the cubic phase, whose N atoms are disordered. So a structure in which the slab's atoms have moved far can count some of that gain as binding.", "method": "Plane-wave PAW DFT, with a dipole correction, a 3×3 k-mesh and 0.15 eV of Gaussian smearing, from which the energies are extrapolated to none. PBEsol (cutoff 510 eV) chose the structures. r²SCAN+rVV10 (510 eV) and RPBE (510 eV) relaxed those again wherever they give a value, with no wider search. All are on r²SCAN+rVV10's lattice. In the DFT code each final energy had a search for lower electronic states with collinear spins, which doesn't try every magnetic order. There is no spin–orbit, zero-point or thermal term, and no vibrations were calculated. The free atom is in each method's lowest state, which needn't be the real atom's.", "search": "The learned potentials PET-MAD-S v1.6.0 and PET-OMat-S v1.0.0 (with D3) and a third one relaxed 350 random, grown and altered starts, and any that split or came within 4.3 Å of its periodic image was dropped. PBEsol at 450 eV on a 2×2 k-mesh shifted off Γ began to relax 9 of their low structures, and went on with 5, of which 3 had the full settings. A potential also chose some of the relaxations' steps, but every structure here ends on DFT's own forces (at most 0.06 eV/Å, or 0.08 in the other relaxed methods).", "definitions": "A cluster is heaped if an atom sits on top of others, or stands over 1.2 Å above one and clearly further from the slab, so an upright one counts. Any other is called flat, and can be tilted, puckered or even three-dimensional. Either may be a saddle. One under which a bond of the slab has parted counts apart, as reacted. Reactions, alloying and defects weren't searched for. But for their difference, the energies are of the lower of flat and heaped, and a positive binding is a gain.", "known_errors": "This method missed our own marks against measurements. In r²SCAN+rVV10, dimers' binding on metals had a median error of 47% (0.09 eV; always guessing the measured median gives 34%), too strong in 6 of 14, with the right sign in 10 of 11 changes over 0.1 eV. Lone atoms' binding, nearly all on metals, had a median error of 26% (0.53 eV; always guessing the measured median gives 15%), too strong in 21 of 26, with the right sign in 48 of 62 changes over 0.1 eV. Whether the flat cluster of six is the lower gave the observed wetting in 50 of 59 pairs, and wrongly said 'wets' in 9 and 'does not wet' in 0, while guessing that metals alone are wetted gets 50. No nitride, silica or passivated face was among these. A search of twice the effort from another seed, on 25 random pairs of this sort, ended over 0.1 eV lower for 8 of 129 structures and as much higher for 1 (by at most 1.2 eV, or 11% of that one's binding against free atoms). It found 6 forms that the first hadn't, and missed 3. With a denser mesh (and a metal one layer thicker) or a wider sheet, the binding per atom of 12 clusters of four against free atoms moved by at most 0.09 eV (2%). Heaped less flat moved by at most 0.11 eV (10% of its mean size), but for one case whose new search missed the lowest heap, by 2.0 eV.", "doubts": ["Some of these results are doubtful; see the notes after them."], "energies_eV": {"binding per atom, against lone adatoms": {"PBEsol": 0.25, "r²SCAN+rVV10": 0.27, "RPBE": 0.18}, "binding of the last atom, against a lone adatom": {"PBEsol": 0.5, "r²SCAN+rVV10": 0.55, "RPBE": 0.37}, "energy per atom over the bulk metal": {"PBEsol": 1.35, "r²SCAN+rVV10": 1.31, "RPBE": 1.51}, "binding per atom, against free atoms": {"PBEsol": 7.58, "r²SCAN+rVV10": 7.0, "RPBE": 5.97}}, "agreement_on_the_sign": {"binding per atom, against lone adatoms": "all 3 methods agree"}, "forms_not_found": {"heaped": "The potentials' search gave no heaped structure, so DFT tried none."}, "reacted_over_the_lowest_intact_in_PBEsol_eV": -1.44, "structures_in_PBEsol": {"surface_cell_ang": [[12.1, 0.0], [0.0, 12.1]], "flat": {"shape": "a line", "raised_atoms": 0, "distances_between_neighbours_ang": [2.71], "each_atom's_nearest_in_the_slab_ang": ["W 2.62, W 2.63, W 2.68, W 2.76", "N 2.00"], "heights_over_the_clean_slab's_highest_atom_but_H_ang": [1.29, 1.49], "largest_move_of_a_slab_atom_but_H_ang": 0.47, "bader_charge_e": 0.75, "atoms'_Hirshfeld_moments_muB": [0.0, 0.0], "moment_of_the_cell_muB": 0.0, "work_function_eV": 3.73, "binding_within_the_cluster_lifted_off_and_frozen_eV": 3.53, "binding_of_that_frozen_cluster_to_the_slab_eV": 11.63, "distance_to_its_periodic_image_ang": 9.5, "atoms_from_its_middle_ang": ["Ta -1.33 0.26 -0.10", "Ta 1.33 -0.26 0.10"], "nearest_slab_atoms_ang": ["N 1.75 0.49 -1.71", "W -0.12 -1.66 -1.55", "W 0.12 1.77 -1.68", "W -2.91 1.72 -1.61", "W 3.00 -1.26 -1.71", "W -3.03 -1.27 -1.65", "W -1.46 0.16 -3.33", "W 3.27 1.89 -1.61", "N -1.50 3.34 -1.45"]}, "reacted": {"shape": "a line", "distances_between_neighbours_ang": [2.76], "each_atom's_nearest_in_the_slab_ang": ["N 1.93", "W 2.62, W 2.64, W 2.65, W 2.80"], "heights_over_the_clean_slab's_highest_atom_but_H_ang": [1.44, 1.33], "slab_bonds_parted": {"N–W": 3}, "largest_move_of_a_slab_atom_but_H_ang": 1.89, "bader_charge_e": 0.96, "atoms'_Hirshfeld_moments_muB": [0.2, 0.2], "moment_of_the_cell_muB": 0.4, "work_function_eV": 3.82, "distance_to_its_periodic_image_ang": 9.4, "atoms_from_its_middle_ang": ["Ta -0.06 -1.38 0.05", "Ta 0.06 1.38 -0.05"], "nearest_slab_atoms_ang": ["N -0.01 -3.27 -0.29", "W -1.59 -0.17 -1.70", "W 1.51 2.85 -1.67", "W 1.63 -0.11 -1.56", "W -1.56 2.79 -1.61", "W -1.55 -3.36 -1.58", "W 1.42 -3.31 -1.69", "W 0.02 1.30 -3.35", "N -0.04 4.39 -1.45"]}}, "lone_adatom": {"binding_against_the_free_atom_eV": {"PBEsol": 7.33, "r²SCAN+rVV10": 6.72, "RPBE": 5.79}, "in_PBEsol": {"each_atom's_nearest_in_the_slab_ang": ["W 2.59, W 2.59, W 2.65, W 2.65"], "heights_over_the_clean_slab's_highest_atom_but_H_ang": [1.31], "largest_move_of_a_slab_atom_but_H_ang": 0.12, "bader_charge_e": 0.31, "atoms'_Hirshfeld_moments_muB": [0.0], "moment_of_the_cell_muB": 0.0, "work_function_eV": 3.75}}, "free_atom's_unpaired_electrons": {"PBEsol": 3.0, "r²SCAN+rVV10": 3.0, "RPBE": 3.0}, "bulk_metal_cohesive_energy_eV": {"PBEsol": 8.93, "r²SCAN+rVV10": 8.3, "RPBE": 7.48}, "clean_slab_in_PBEsol": {"work_function_eV": 4.0}, "notes_on_the_results": {"doubts": ["With 1 and 2 Ta a reacted structure lies lower in PBEsol, so the intact ones that the energies use are only metastable.", "The clean slab is magnetic in r²SCAN+rVV10, which may be an artefact, and the energies there include whatever of that magnetism the metal quenches."]}, "run_times": ["relaxations with a learned potential, and not DFT, 5 runs (97 to 98 atoms): 1 to 17 s each on one shared H100.", "search for a cluster's structures on the learned potential PET-MAD-S v1.6.0, 2 runs (97 to 98 atoms): 207 to 581 s each on 8 vCPUs (Intel Xeon).", "search for a cluster's structures on the learned potential PET-OMat-S v1.0.0, 2 runs (97 to 98 atoms): 143 to 300 s each on 8 vCPUs (Intel Xeon).", "PBEsol points of a first look at a cluster, in the DFT code, 5 runs (97 to 98 atoms): 81 to 193 s each on 8 vCPUs (AMD EPYC, AMD EPYC 9755).", "PBEsol points of a first look at a cluster (first steps chosen on PET-MAD-S v1.6.0, corrected to them), in the DFT code, 6 runs (97 to 98 atoms): 151 to 324 s each on 8 vCPUs (AMD EPYC 9755, Intel Xeon).", "PBEsol points of a first look at a cluster (first steps chosen on PET-OMat-S v1.0.0, corrected to them), in the DFT code, 6 runs (97 to 98 atoms): 93 to 199 s each on 8 vCPUs (AMD EPYC, Intel Xeon).", "PBEsol points that relax a cluster (first steps chosen on PET-OMat-S v1.0.0, corrected to them), in the DFT code, 2 runs (98 atoms): 65 to 145 s each on 8 vCPUs (AMD EPYC).", "PBEsol points that relax a cluster, in the DFT code, 3 runs (97 to 98 atoms): 103 to 1,034 s each on 8 vCPUs (AMD EPYC, Intel Xeon).", "PBEsol points that relax a cluster (first steps chosen on PET-MAD-S v1.6.0, corrected to them), in the DFT code, 2 runs (97 to 98 atoms): 178 to 276 s each on 8 vCPUs (AMD EPYC, AMD EPYC 9755).", "PBEsol points that relax a cluster, with the search for lower states (first steps chosen on PET-OMat-S v1.0.0, corrected to them), in the DFT code, 4 runs (97 to 98 atoms): 729 to 2,278 s each on 32 vCPUs (AMD EPYC 9755, Intel Xeon).", "PBEsol points that relax a cluster, with the search for lower states, in the DFT code (98 atoms): 618 s on 32 vCPUs (Intel Xeon).", "r²SCAN+rVV10 points that relax a cluster, with the search for lower states (first steps chosen on PET-OMat-S v1.0.0, corrected to them), in the DFT code, 2 runs (97 to 98 atoms): 2,746 to 3,493 s each on 32 vCPUs (AMD EPYC 9755, Intel Xeon).", "RPBE points that relax a cluster, with the search for lower states (first steps chosen on PET-OMat-S v1.0.0, corrected to them), in the DFT code, 2 runs (97 to 98 atoms): 1,251 to 1,266 s each on 32 vCPUs (AMD EPYC 9755).", "PBEsol single points of a cluster lifted off its slab, with the search for lower states, in the DFT code (2 atoms): 60 s on 8 vCPUs (AMD EPYC 9755).", "r²SCAN+rVV10 relaxation of a clean slab (96 atoms): 3,989 s on 16 vCPUs (AMD EPYC).", "PBEsol relaxation of a clean slab, 2 runs (96 atoms): 215 to 788 s each on 16 vCPUs (AMD EPYC).", "test of whether clusters break a slab's bonds, on the learned potential PET-MAD-S v1.6.0 (100 atoms): 275 s on 4 vCPUs (AMD EPYC).", "test of whether clusters break a slab's bonds, on the learned potential PET-OMat-S v1.0.0 (100 atoms): 174 s on 4 vCPUs (AMD EPYC).", "drawing of a cluster's random starts, 14 runs (97 to 102 atoms): 1 to 4 s each on 4 vCPUs (AMD EPYC, Intel Xeon).", "RPBE relaxation of a clean slab, 2 runs (96 atoms): 201 to 962 s each on 16 vCPUs (AMD EPYC).", "PBEsol single point of a clean slab, with the search for lower states, in the DFT code (96 atoms): 452 s on 16 vCPUs (AMD EPYC).", "PBEsol states of a free atom in the DFT code (1 atoms): 22 s on 8 vCPUs (AMD EPYC).", "PBEsol relaxation of a bulk metal in the DFT code (1 atoms): 12 s on 8 vCPUs (AMD EPYC).", "single point of the clean slab, with no result as it ran out of memory: 1,421 s on 16 vCPUs (AMD EPYC).", "r²SCAN+rVV10 single point of a clean slab, with the search for lower states, in the DFT code (96 atoms): 1,662 s on 32 vCPUs (AMD EPYC).", "r²SCAN+rVV10 states of a free atom in the DFT code (1 atoms): 64 s on 8 vCPUs (AMD EPYC).", "r²SCAN+rVV10 relaxation of a bulk metal in the DFT code (1 atoms): 15 s on 8 vCPUs (AMD EPYC).", "RPBE single point of a clean slab, with the search for lower states, in the DFT code (96 atoms): 807 s on 16 vCPUs (AMD EPYC).", "RPBE states of a free atom in the DFT code (1 atoms): 22 s on 8 vCPUs (AMD EPYC).", "RPBE relaxation of a bulk metal in the DFT code (1 atoms): 14 s on 8 vCPUs (AMD EPYC)."]}